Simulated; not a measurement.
{"property": "how strain changes a point defect's energies", "host": "monoclinic HfO2", "formula": "HfO2", "defect": "an interstitial Co", "symbol": "Co_i", "method": "Plane-wave PAW DFT, in a supercell of 144 sites with one k-point away from Γ, Gaussian smearing of 0.01 eV and no symmetry, at 0 K and without vibrations, dispersion or spin–orbit coupling. Each charge starts from its own lowest site, structure and spin, which a search of many sites, rebonded shapes and random moves had found in r²SCAN and HSE06, without strain. HSE06 relaxed the atoms to 0.005 eV/Å without strain, and to 0.01 at each strain of the series. DD-r²SCAN and r²SCAN each moved the atoms again, without strain. Each method has its own lattice and elastic constants, and its cutoff's middle is 510 eV in HSE06, 570 eV in DD-r²SCAN and 570 eV in r²SCAN. DD-r²SCAN is a dielectric-dependent global hybrid on r²SCAN, whose 22.0% of exact exchange is the inverse of r²SCAN's optical permittivity. Each relaxed cell was searched for lower electronic states, with an open shell's net spin held. A strained one starts from the unstrained structure and magnetic order, so another form may come lower under strain. Dipoles come from the stress less the perfect supercell's, averaged over the defect's own symmetry. Charged formation energies have Kumagai and Oba's correction, with r²SCAN's static permittivity and its slope in the strain. Their dipoles take the band edge's own slope, in place of the program's estimated offset.", "known_error": "Against measurements, and as a share of their mean size, HSE06 missed the volumes of 12 dopants in Si, Ge, GaAs and diamond by 20% on average, the pressure shifts of 16 levels in Si, Ge, GaAs and InP by 19%, and the traceless dipoles of 6 defects in Si and diamond by 26%, with every clear sign right. Most of those levels' shifts are largely the band's own. No other host was checked, and so no oxide or nitride.", "definitions": "Strain and stress are positive in tension. The conventional cell's a lies along x and its b in the plane of x and y, and tensors are listed as xx, yy, zz, yz, xz and xy. The elastic dipole is minus the formation energy's slope in the strain, with the atoms' chemical potentials fixed. The relaxation volume is that energy's slope in the pressure, where 1 Å³ is 6.24 meV/GPa. It's the crystal's change of volume at a fixed number of sites. An atom's listed neighbours are only its nearest, and may leave out bonds that are over about a tenth longer. A charged defect's values depend on where its electrons go, and have the Fermi level tied to the valence band's top unless they name the conduction band. Where a strain splits either edge, dipoles and slopes take its mean, while the series takes the highest valence state and the lowest conduction one. Under biaxial strain the crystal is a film on the named plane with a free face, and under uniaxial stress a bar along the named direction with free sides, both by linear elasticity. The values hold only for the printed form and its copies under the host's symmetry. Any form on an unlike site or along an unlike bond wasn't strained, though it can lie close in energy and have slopes of the other sign.", "notes": ["By the search it can also take the charge -3, -1 and 0, at which it wasn't strained.", "All the methods share a supercell and k-point that needn't have the host's symmetry. Where an unpaired electron has nearly equal orbitals to choose from, that can pick one or turn the dipole."], "host_crystal": {"space_group": "P2_1/c", "a_b_c_Å": {"HSE06": [5.127, 5.174, 5.302], "DD-r²SCAN": [5.102, 5.164, 5.274], "r²SCAN": [5.113, 5.182, 5.295]}, "β_in_HSE06_degrees": 99.6, "volume_per_atom_Å3": {"HSE06": 11.56, "DD-r²SCAN": 11.42, "r²SCAN": 11.53}, "bulk_modulus_GPa": {"HSE06": 209, "DD-r²SCAN": 202, "r²SCAN": 195}, "elastic_constants_in_HSE06_GPa": {"C11": 358, "C12": 180, "C13": 107, "C15": 45, "C22": 421, "C23": 174, "C25": -9, "C33": 305, "C35": 2, "C44": 97, "C46": -11, "C55": 101, "C66": 141}, "band_gap_eV": {"HSE06": 5.72, "DD-r²SCAN": 6.59, "r²SCAN": 4.59}, "gap_under_pressure_meV_per_GPa": {"HSE06": 0.4, "DD-r²SCAN": 7.8, "r²SCAN": 5.4}, "dipole_to_add_per_unit_charge_for_the_conduction_band_in_HSE06_eV": [0.9, 1.7, -2.1, 0.0, -2.7, 0.0]}, "states": [{"charge": 3, "net_spin_μB": 2, "structure_in_HSE06": {"point_group_within_0.04_Å": "-1", "in_words": "One Co lies between the sites, with 4 O at 1.81 to 1.83 Å and 1 Hf at 2.59 Å. The host's other largest moves are Hf by 0.33 Å and Hf by 0.33 Å. The largest moments, in μB, are 1.83 on Co.", "nearest_atoms_Å": ["Co 0.00 0.00 0.00", "O 0.02 -0.79 1.65", "O -0.02 0.79 -1.65", "O -0.47 1.57 0.77", "O 0.47 -1.57 -0.77", "Hf -1.95 0.23 1.69", "Hf 1.95 -0.23 -1.69"]}, "Bader_charges_and_volumes_in_HSE06": "Co +1.45 e and 8.0 Å³; the perfect host's Hf +2.77 e and 9.8 Å³; the perfect host's O -1.39 e and 12.5 Å³", "elastic_dipole_eV": {"HSE06": [5.2, 14.0, 11.3, -0.1, -3.6, -4.9], "DD-r²SCAN": [3.6, 14.6, 8.7, -0.2, -3.5, -5.3], "r²SCAN": [4.3, 13.8, 8.9, -0.3, -3.0, -4.5]}, "relaxation_volume_Å3": {"HSE06": 7.6, "DD-r²SCAN": 6.1, "r²SCAN": 6.6}, "relaxation_volume_with_the_Fermi_level_at_the_conduction_band_Å3": {"HSE06": 7.7, "DD-r²SCAN": 9.9, "r²SCAN": 9.2}, "slopes_of_the_formation_energy": {"meV_per_%_of_biaxial_strain": {"(0 0 1)": {"HSE06": -100, "DD-r²SCAN": -109, "r²SCAN": -106}}, "meV_per_%_of_strain_under_uniaxial_stress": {"[1 0 0]": {"HSE06": -1, "DD-r²SCAN": 11, "r²SCAN": 4}}}}, {"charge": 2, "net_spin_μB": 1, "structure_in_HSE06": {"point_group_within_0.04_Å": "-1", "in_words": "One Co lies between the sites, with 4 O at 1.87 to 1.89 Å and 2 Hf at 2.53 Å. The largest moments, in μB, are 0.97 on Co.", "nearest_atoms_Å": ["Co 0.00 0.00 0.00", "O -0.01 -0.81 -1.71", "O 0.47 1.63 -0.79", "O 0.01 0.81 1.71", "O -0.47 -1.63 0.79", "Hf 1.89 0.23 -1.67", "Hf -1.89 -0.23 1.67"]}, "Bader_charges_and_volumes_in_HSE06": "Co +1.11 e and 8.7 Å³", "elastic_dipole_eV": {"HSE06": [4.8, 10.0, 7.2, -0.9, -4.3, 3.2], "DD-r²SCAN": [3.8, 10.6, 6.1, -0.7, -4.3, 3.6], "r²SCAN": [4.6, 9.9, 6.1, -0.7, -3.9, 2.8]}, "relaxation_volume_Å3": {"HSE06": 5.7, "DD-r²SCAN": 5.1, "r²SCAN": 5.4}, "relaxation_volume_with_the_Fermi_level_at_the_conduction_band_Å3": {"HSE06": 5.8, "DD-r²SCAN": 7.6, "r²SCAN": 7.2}, "slopes_of_the_formation_energy": {"meV_per_%_of_biaxial_strain": {"(0 0 1)": {"HSE06": -97, "DD-r²SCAN": -98, "r²SCAN": -100}}, "meV_per_%_of_strain_under_uniaxial_stress": {"[1 0 0]": {"HSE06": -21, "DD-r²SCAN": -13, "r²SCAN": -21}}}}, {"charge": 1, "net_spin_μB": 2, "structure_in_HSE06": {"point_group_within_0.04_Å": "-1", "in_words": "One Co lies between the sites, with 4 O at 2.00 to 2.04 Å and 2 Hf at 2.48 Å. The largest moments, in μB, are 1.87 on Co.", "nearest_atoms_Å": ["Co 0.00 0.00 0.00", "O 0.52 -1.73 -0.85", "O 0.01 0.90 -1.83", "O -0.01 -0.90 1.83", "O -0.52 1.73 0.85", "Hf 1.83 -0.22 -1.66", "Hf -1.83 0.22 1.66"]}, "Bader_charges_and_volumes_in_HSE06": "Co +0.76 e and 9.9 Å³", "elastic_dipole_eV": {"HSE06": [5.2, 9.5, 8.0, 1.0, -4.4, -2.3], "DD-r²SCAN": [4.4, 9.7, 7.8, 0.9, -4.5, -2.7], "r²SCAN": [4.8, 9.1, 7.8, 1.0, -4.4, -2.5]}, "relaxation_volume_Å3": {"HSE06": 6.0, "DD-r²SCAN": 6.0, "r²SCAN": 6.3}, "relaxation_volume_with_the_Fermi_level_at_the_conduction_band_Å3": {"HSE06": 6.1, "DD-r²SCAN": 7.3, "r²SCAN": 7.2}, "slopes_of_the_formation_energy": {"meV_per_%_of_biaxial_strain": {"(0 0 1)": {"HSE06": -88, "DD-r²SCAN": -79, "r²SCAN": -78}}, "meV_per_%_of_strain_under_uniaxial_stress": {"[1 0 0]": {"HSE06": -26, "DD-r²SCAN": -22, "r²SCAN": -28}}}}], "levels": [{"transition": "(+3/+2)", "above_the_valence_band_eV": {"HSE06": 1.05, "DD-r²SCAN": 1.5, "r²SCAN": 0.57}, "growth_of_its_distance_from_the_valence_band_meV_per_GPa": {"HSE06": -12, "DD-r²SCAN": -6, "r²SCAN": -7}, "growth_of_its_distance_from_the_conduction_band_meV_per_GPa": {"HSE06": 12, "DD-r²SCAN": 14, "r²SCAN": 13}}, {"transition": "(+2/+1)", "above_the_valence_band_eV": {"HSE06": 3.05, "DD-r²SCAN": 3.46, "r²SCAN": 2.35}, "growth_of_its_distance_from_the_valence_band_meV_per_GPa": {"HSE06": 2, "DD-r²SCAN": 6, "r²SCAN": 5}, "growth_of_its_distance_from_the_conduction_band_meV_per_GPa": {"HSE06": -2, "DD-r²SCAN": 2, "r²SCAN": 0}}], "agreement_of_the_methods": "Each of the defect's volumes and slopes has 3 methods. Of the 15 that aren't close to zero, they differ on the sign of 1 (the uniaxial slope for the charge +3 on [1 0 0]), and their range is a median 19% of the largest size. They agree on the order of the charges' volumes.", "series_in_HSE06": {"hydrostatic_pressure": {"volume_change_%": [-1.5, 0.0, 1.5], "pressure_GPa": [3.05, 0.0, -3.16], "band_gap_eV": [5.732, 5.718, 5.723], "charge_+3": {"change_in_formation_energy_meV": [123, 0, -169], "the_same_at_the_conduction_band_meV": [164, 0, -155], "mean_distance_from_Co_to_its_4_nearest_O_Å": [1.819, 1.821, 1.823]}, "charge_+2": {"change_in_formation_energy_meV": [99, 0, -122], "the_same_at_the_conduction_band_meV": [127, 0, -113], "mean_distance_from_Co_to_its_4_nearest_O_Å": [1.876, 1.879, 1.882]}, "charge_+1": {"change_in_formation_energy_meV": [113, 0, -122], "the_same_at_the_conduction_band_meV": [127, 0, -117], "mean_distance_from_Co_to_its_4_nearest_O_Å": [2.014, 2.017, 2.021]}, "(+3/+2)_above_the_valence_band_eV": [1.022, 1.046, 1.092], "(+2/+1)_above_the_valence_band_eV": [3.066, 3.052, 3.052]}, "biaxial_strain_on_(0 0 1)": {"strain_%": [-2.0, -1.0, 0.0, 1.0, 2.0], "stress_GPa": [-8.91, -4.41, 0.0, 4.24, 8.28], "volume_change_per_unit_strain": 1.08, "band_gap_eV": [5.882, 5.782, 5.718, 5.67, 5.63], "rise_of_the_valence_top_beyond_its_mean_slope_meV": [-37, -8, 0, -7, -28], "charge_+3": {"change_in_formation_energy_meV": [108, 76, 0, -114, -264], "the_same_at_the_conduction_band_meV": [599, 268, 0, -259, -529], "mean_distance_from_Co_to_its_4_nearest_O_Å": [1.822, 1.822, 1.821, 1.819, 1.817]}, "charge_+2": {"change_in_formation_energy_meV": [158, 88, 0, -104, -222], "the_same_at_the_conduction_band_meV": [486, 215, 0, -200, -398], "mean_distance_from_Co_to_its_4_nearest_O_Å": [1.882, 1.881, 1.879, 1.877, 1.876]}, "charge_+1": {"change_in_formation_energy_meV": [172, 86, 0, -91, -193], "the_same_at_the_conduction_band_meV": [336, 150, 0, -139, -281], "mean_distance_from_Co_to_its_4_nearest_O_Å": [2.025, 2.021, 2.017, 2.013, 2.008]}, "(+3/+2)_above_the_valence_band_eV": [1.096, 1.057, 1.046, 1.056, 1.088], "(+2/+1)_above_the_valence_band_eV": [3.066, 3.05, 3.052, 3.065, 3.081]}, "uniaxial_stress_along_[1 0 0]": {"strain_%": [-1.0, 0.0, 1.0], "stress_GPa": [-2.48, 0.0, 2.59], "volume_change_per_unit_strain": 0.49, "band_gap_eV": [5.737, 5.718, 5.7], "charge_+3": {"change_in_formation_energy_meV": [-8, 0, -7], "the_same_at_the_conduction_band_meV": [49, 0, -61], "mean_distance_from_Co_to_its_4_nearest_O_Å": [1.823, 1.821, 1.818]}, "charge_+2": {"change_in_formation_energy_meV": [18, 0, -25], "the_same_at_the_conduction_band_meV": [55, 0, -61], "mean_distance_from_Co_to_its_4_nearest_O_Å": [1.882, 1.879, 1.876]}, "charge_+1": {"change_in_formation_energy_meV": [24, 0, -27], "the_same_at_the_conduction_band_meV": [42, 0, -46], "mean_distance_from_Co_to_its_4_nearest_O_Å": [2.021, 2.017, 2.012]}, "(+3/+2)_above_the_valence_band_eV": [1.071, 1.046, 1.028], "(+2/+1)_above_the_valence_band_eV": [3.058, 3.052, 3.049]}}, "run_times": ["HSE06 relaxation and search for lower states of the perfect supercell, in the DFT code (144 atoms): 42 s on one H200.", "HSE06 relaxation and search for lower states, in the DFT code, 3 runs (145 atoms): 60 to 68 s each on one H200.", "HSE06 relaxations and searches for lower states under strain of the perfect supercell, in the DFT code, 2 runs (144 atoms): 76 to 92 s each on one H200.", "HSE06 relaxations and searches for lower states under strain of the perfect supercell, in the DFT code (144 atoms): 138 s on one H100.", "HSE06 relaxations and searches for lower states under strain, in the DFT code, 3 runs (145 atoms): 409 to 445 s each on one H200.", "DD-r²SCAN relaxation and search for lower states of the perfect supercell, in the DFT code (144 atoms): 56 s on one H200.", "DD-r²SCAN relaxation and search for lower states, in the DFT code (145 atoms): 95 s on one H100.", "DD-r²SCAN relaxation and search for lower states, in the DFT code, 2 runs (145 atoms): 82 to 105 s each on one H200.", "r²SCAN relaxation and search for lower states of the perfect supercell, in the DFT code (144 atoms): 178 s on 16 vCPUs (AMD EPYC).", "r²SCAN relaxation and search for lower states, in the DFT code, 3 runs (145 atoms): 276 to 472 s each on 16 vCPUs (AMD EPYC)."]}